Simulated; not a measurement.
{"formula": "Sr5Cu2Ga", "space_group": "I4/mcm", "property": "magnetic ground state among collinear orders", "method": {"name": "r²SCAN", "program": "dft", "known_error": "On metals with no moment on V to Ni or in an f shell in our tests, it told rightly whether a magnet has a net moment or is an antiferromagnet in 4 of 7, gave moments to 7 of 18 that have no magnetic order, and made weak magnets' moments several times too large. Its competing phases and elements may have used any of our builds. Put on one zero, their energies agreed within 0.13 meV per atom in nine of ten, but about one magnetic run in fifty ended in another state."}, "notes": ["The moments are spins alone, and a site's is that within a sphere whose radius is about 0.4 of its atom's shortest bond."], "caution": "Some of these results are doubtful; see the notes after them.", "values": {"magnetic_order": "ferromagnetic", "kind_of_order_is_decided_in_this_method": false, "net_moment_μB_per_formula_unit": 0.04, "magnetisation_T": 0.002, "site_moments_μB": {"Ga": -0.07}, "spin_polarisation_at_fermi_level_percent": -2, "list_of_orders": [{"order": "weak moments", "energy_meV_per_magnetic_atom": 0}, {"order": "no moments", "energy_meV_per_magnetic_atom": 0.3}]}, "structure": {"cell": {"a": 8.268, "c": 15.671}, "sites": [["Sr", "4c", 0, 0, 0], ["Sr", "16l", 0.1758, 0.6758, 0.1428], ["Cu", "8h", 0.3966, 0.8966, 0], ["Ga", "4a", 0, 0, 0.25]], "relaxed_in": "r²SCAN", "starting_structure": "a guess, made by putting other elements into a known structure and scaling its cell"}, "ground_state": {"method": "r²SCAN", "program": "dft", "energy_above_hull_meV_per_atom": 40}, "notes_on_the_results": {"notes": ["By their coarse meshes of k-points, the list's energies can be several meV off.", "The polarisation is averaged over about 0.1 eV, and is negative since it favours the minority spin.", "The magnetic order is undecided, since the lowest states are too close to rank with confidence. The values are for one of them. DFT often gives a metal weak moments that the real one lacks, so this one's may not be real.", "This is the lowest state found from eight collinear starts. The list's distances and energies, per Ga, are from rougher runs with fewer k-points, on the structure relaxed from parallel spins. With the full k-points, and relaxed only where that promised a gain, the best other state, which has no moments, lies 3.8 meV per Ga higher."]}}